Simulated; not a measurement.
{"property": "how strain changes a point defect's energies", "host": "rutile SnO2", "formula": "SnO2", "defect": "Rh on a site of Sn", "symbol": "Rh_Sn", "method": "Plane-wave PAW DFT, in a supercell of 120 sites with one k-point away from Γ, Gaussian smearing of 0.01 eV and no symmetry, at 0 K and without vibrations, dispersion or spin–orbit coupling. Each charge starts from its own lowest site, structure and spin, which a search of many sites, rebonded shapes and random moves had found in r²SCAN and HSE06, without strain. HSE06 relaxed the atoms to 0.005 eV/Å without strain, and to 0.01 at each strain of the series. DD-r²SCAN and r²SCAN each moved the atoms again, without strain. Each method has its own lattice and elastic constants, and its cutoff's middle is 510 eV in HSE06, 570 eV in DD-r²SCAN and 570 eV in r²SCAN. DD-r²SCAN is a dielectric-dependent global hybrid on r²SCAN, whose 24.3% of exact exchange is the inverse of r²SCAN's optical permittivity. G₀W₀ gives only the slope of the host's gap, on r²SCAN's orbitals and lattice and among 4×4×4 k-points, and warned that its gap or screening isn't converged. Each relaxed cell was searched for lower electronic states, with an open shell's net spin held. A strained one starts from the unstrained structure and magnetic order, so another form may come lower under strain. Dipoles come from the stress less the perfect supercell's, averaged over the defect's own symmetry. Charged formation energies have Kumagai and Oba's correction, with r²SCAN's static permittivity and its slope in the strain. Their dipoles take the band edge's own slope, in place of the program's estimated offset.", "known_error": "Against measurements, and as a share of their mean size, HSE06 missed the volumes of 12 dopants in Si, Ge, GaAs and diamond by 20% on average, the pressure shifts of 16 levels in Si, Ge, GaAs and InP by 19%, and the traceless dipoles of 6 defects in Si and diamond by 26%, with every clear sign right. Most of those levels' shifts are largely the band's own. No other host was checked, and so no oxide or nitride.", "definitions": "Strain and stress are positive in tension. The conventional cell's a lies along x and its b in the plane of x and y, and tensors are listed as xx, yy, zz, yz, xz and xy. The elastic dipole is minus the formation energy's slope in the strain, with the atoms' chemical potentials fixed. The relaxation volume is that energy's slope in the pressure, where 1 Å³ is 6.24 meV/GPa. It's the crystal's change of volume at a fixed number of sites. An atom's listed neighbours are only its nearest, and may leave out bonds that are over about a tenth longer. A charged defect's values depend on where its electrons go, and have the Fermi level tied to the valence band's top unless they name the conduction band. Where a strain splits either edge, dipoles and slopes take its mean, while the series takes the highest valence state and the lowest conduction one. Under biaxial strain the crystal is a film on the named plane with a free face, and under uniaxial stress a bar along the named direction with free sides, both by linear elasticity. The values hold only for the printed form and its copies under the host's symmetry. Any form on an unlike site or along an unlike bond wasn't strained, though it can lie close in energy and have slopes of the other sign.", "notes": ["All the methods share a supercell and k-point that needn't have the host's symmetry. Where an unpaired electron has nearly equal orbitals to choose from, that can pick one or turn the dipole."], "host_crystal": {"space_group": "P4_2/mnm", "a_b_c_Å": {"HSE06": [4.755, 4.755, 3.188], "DD-r²SCAN": [4.721, 4.721, 3.172], "r²SCAN": [4.76, 4.76, 3.201]}, "volume_per_atom_Å3": {"HSE06": 12.01, "DD-r²SCAN": 11.78, "r²SCAN": 12.08}, "bulk_modulus_GPa": {"HSE06": 206, "DD-r²SCAN": 227, "r²SCAN": 203}, "elastic_constants_in_HSE06_GPa": {"C11": 259, "C12": 173, "C13": 155, "C33": 454, "C44": 101, "C66": 206}, "band_gap_eV": {"HSE06": 2.94, "DD-r²SCAN": 4.32, "r²SCAN": 1.78}, "gap_under_pressure_meV_per_GPa": {"HSE06": 55.0, "DD-r²SCAN": 53.7, "r²SCAN": 53.5, "G₀W₀": 69.0}, "dipole_to_add_per_unit_charge_for_the_conduction_band_in_HSE06_eV": [10.5, 10.5, 15.2, 0.0, 0.0, 0.0]}, "states": [{"charge": 1, "net_spin_μB": 2, "structure_in_HSE06": {"point_group_within_0.04_Å": "mmm", "in_words": "One Rh has 6 O at 1.94 to 1.96 Å, and lies on a site of Sn, which in the perfect crystal has 6 neighbours at a mean 2.06 Å. The largest moments, in μB, are 1.14 on Rh, 0.13 on O, 0.13 on O and 0.12 on O.", "nearest_atoms_Å": ["Rh 0.00 0.00 0.00", "O -1.37 -1.38 0.00", "O 1.37 1.38 0.00", "O -0.88 0.88 1.51", "O 0.88 -0.88 -1.51", "O 0.88 -0.88 1.51", "O -0.88 0.88 -1.51"]}, "Bader_charges_and_volumes_in_HSE06": "Rh +1.97 e and 10.2 Å³; the perfect host's O -1.32 e and 13.1 Å³; the perfect host's Sn +2.64 e and 9.8 Å³", "elastic_dipole_eV": {"HSE06": [-7.7, -7.7, -7.3, 0.0, 0.0, -2.0], "DD-r²SCAN": [-8.4, -8.4, -7.3, 0.0, 0.0, -2.0], "r²SCAN": [-7.0, -7.0, -6.0, 0.0, 0.0, -1.8]}, "relaxation_volume_Å3": {"HSE06": -6.0, "DD-r²SCAN": -5.8, "r²SCAN": -5.4}, "relaxation_volume_with_the_Fermi_level_at_the_conduction_band_Å3": {"HSE06": 2.9, "DD-r²SCAN": 2.8, "r²SCAN": 3.2}, "slopes_of_the_formation_energy": {"meV_per_%_of_biaxial_strain": {"(0 0 1)": {"HSE06": 104, "DD-r²SCAN": 116, "r²SCAN": 99}}, "meV_per_%_of_strain_under_uniaxial_stress": {"[1 0 0]": {"HSE06": 22, "DD-r²SCAN": 23, "r²SCAN": 20}}}}, {"charge": 0, "net_spin_μB": 1, "structure_in_HSE06": {"point_group_within_0.04_Å": "mmm", "in_words": "One Rh has 6 O at 1.97 to 2.00 Å, and lies on a site of Sn, which in the perfect crystal has 6 neighbours at a mean 2.06 Å. The largest moments, in μB, are 0.70 on Rh.", "nearest_atoms_Å": ["Rh 0.00 0.00 0.00", "O -1.39 -1.39 0.00", "O 1.39 1.39 0.00", "O -0.90 0.90 1.55", "O 0.90 -0.90 -1.55", "O 0.90 -0.90 1.55", "O -0.90 0.90 -1.55"]}, "Bader_charges_and_volumes_in_HSE06": "Rh +1.79 e and 10.9 Å³", "elastic_dipole_eV": {"HSE06": [-6.7, -6.7, -6.0, 0.0, 0.0, -1.0], "DD-r²SCAN": [-6.8, -6.8, -6.0, 0.0, 0.0, -1.0], "r²SCAN": [-5.9, -5.9, -4.9, 0.0, 0.0, -0.8]}, "relaxation_volume_Å3": {"HSE06": -5.2, "DD-r²SCAN": -4.7, "r²SCAN": -4.5}, "slopes_of_the_formation_energy": {"meV_per_%_of_biaxial_strain": {"(0 0 1)": {"HSE06": 94, "DD-r²SCAN": 95, "r²SCAN": 85}}, "meV_per_%_of_strain_under_uniaxial_stress": {"[1 0 0]": {"HSE06": 20, "DD-r²SCAN": 19, "r²SCAN": 17}}}}, {"charge": -1, "net_spin_μB": 0, "structure_in_HSE06": {"point_group_within_0.1_Å": "mmm", "in_words": "One Rh has 6 O at 2.04 Å, and lies on a site of Sn, which in the perfect crystal has 6 neighbours at a mean 2.06 Å.", "nearest_atoms_Å": ["Rh 0.00 0.00 0.00", "O -1.45 -1.44 0.00", "O 1.44 1.44 0.00", "O -0.91 0.91 1.58", "O 0.91 -0.91 -1.58", "O 0.91 -0.91 1.58", "O -0.91 0.91 -1.58"]}, "Bader_charges_and_volumes_in_HSE06": "Rh +1.51 e and 11.9 Å³", "elastic_dipole_eV": {"HSE06": [-2.7, -2.7, -3.1, 0.0, 0.0, 0.8], "DD-r²SCAN": [-2.4, -2.4, -2.9, 0.0, 0.0, 0.9], "r²SCAN": [-2.2, -2.2, -2.3, 0.0, 0.0, 0.8]}, "relaxation_volume_Å3": {"HSE06": -2.2, "DD-r²SCAN": -1.7, "r²SCAN": -1.7}, "relaxation_volume_with_the_Fermi_level_at_the_conduction_band_Å3": {"HSE06": -11.0, "DD-r²SCAN": -10.3, "r²SCAN": -10.3}, "slopes_of_the_formation_energy": {"meV_per_%_of_biaxial_strain": {"(0 0 1)": {"HSE06": 33, "DD-r²SCAN": 27, "r²SCAN": 27}}, "meV_per_%_of_strain_under_uniaxial_stress": {"[1 0 0]": {"HSE06": 7, "DD-r²SCAN": 5, "r²SCAN": 5}}}}], "levels": [{"transition": "(+1/0)", "above_the_valence_band_eV": {"HSE06": 0.94, "DD-r²SCAN": 1.39, "r²SCAN": 0.49}, "growth_of_its_distance_from_the_valence_band_meV_per_GPa": {"HSE06": 5, "DD-r²SCAN": 7, "r²SCAN": 5}, "growth_of_its_distance_from_the_conduction_band_meV_per_GPa": {"HSE06": 50, "DD-r²SCAN": 47, "r²SCAN": 48}}, {"transition": "(0/-1)", "above_the_valence_band_eV": {"HSE06": 2.21, "DD-r²SCAN": 2.75, "r²SCAN": 1.65}, "growth_of_its_distance_from_the_valence_band_meV_per_GPa": {"HSE06": 19, "DD-r²SCAN": 19, "r²SCAN": 17}, "growth_of_its_distance_from_the_conduction_band_meV_per_GPa": {"HSE06": 36, "DD-r²SCAN": 35, "r²SCAN": 36}}], "agreement_of_the_methods": "Each of the defect's volumes and slopes has 3 methods. Of the 14 that aren't close to zero, they agree on every sign, and their range is a median 11% of the largest size. They agree on the order of the charges' volumes.", "series_in_HSE06": {"hydrostatic_pressure": {"volume_change_%": [-1.5, 0.0, 1.5], "pressure_GPa": [3.22, 0.0, -2.96], "band_gap_eV": [3.117, 2.944, 2.778], "charge_+1": {"change_in_formation_energy_meV": [-117, 0, 109], "the_same_at_the_conduction_band_meV": [56, 0, -57], "mean_distance_from_Rh_to_its_6_nearest_O_Å": [1.945, 1.953, 1.961]}, "charge_0": {"change_in_formation_energy_meV": [-101, 0, 97], "mean_distance_from_Rh_to_its_6_nearest_O_Å": [1.984, 1.993, 2.002]}, "charge_-1": {"change_in_formation_energy_meV": [-44, 0, 40], "mean_distance_from_Rh_to_its_6_nearest_O_Å": [2.031, 2.042, 2.053]}, "(+1/0)_above_the_valence_band_eV": [0.955, 0.94, 0.928], "(0/-1)_above_the_valence_band_eV": [2.266, 2.208, 2.151]}, "biaxial_strain_on_(0 0 1)": {"strain_%": [-2.0, -1.0, 0.0, 1.0, 2.0], "stress_GPa": [-6.99, -3.38, 0.0, 3.14, 6.02], "volume_change_per_unit_strain": 1.32, "band_gap_eV": [3.184, 3.058, 2.944, 2.844, 2.76], "rise_of_the_valence_top_beyond_its_mean_slope_meV": [-8, -2, 0, -2, -9], "charge_+1": {"change_in_formation_energy_meV": [-236, -111, 0, 94, 171], "the_same_at_the_conduction_band_meV": [4, 3, 0, -6, -14], "mean_distance_from_Rh_to_its_6_nearest_O_Å": [1.942, 1.948, 1.953, 1.959, 1.964]}, "charge_0": {"change_in_formation_energy_meV": [-197, -96, 0, 92, 178], "mean_distance_from_Rh_to_its_6_nearest_O_Å": [1.98, 1.986, 1.993, 1.999, 2.005]}, "charge_-1": {"change_in_formation_energy_meV": [-67, -33, 0, 34, 68], "mean_distance_from_Rh_to_its_6_nearest_O_Å": [2.025, 2.034, 2.042, 2.05, 2.058]}, "(+1/0)_above_the_valence_band_eV": [0.978, 0.954, 0.94, 0.937, 0.948], "(0/-1)_above_the_valence_band_eV": [2.338, 2.271, 2.208, 2.149, 2.097]}, "uniaxial_stress_along_[1 0 0]": {"strain_%": [-1.0, 0.0, 1.0], "stress_GPa": [-1.34, 0.0, 1.36], "volume_change_per_unit_strain": 0.27, "band_gap_eV": [2.968, 2.944, 2.923], "charge_+1": {"change_in_formation_energy_meV": [-24, 0, 19], "the_same_at_the_conduction_band_meV": [-1, 0, -2], "mean_distance_from_Rh_to_its_6_nearest_O_Å": [1.952, 1.953, 1.954]}, "charge_0": {"change_in_formation_energy_meV": [-20, 0, 19], "mean_distance_from_Rh_to_its_6_nearest_O_Å": [1.992, 1.993, 1.994]}, "charge_-1": {"change_in_formation_energy_meV": [-5, 0, 8], "mean_distance_from_Rh_to_its_6_nearest_O_Å": [2.04, 2.042, 2.044]}, "(+1/0)_above_the_valence_band_eV": [0.945, 0.94, 0.94], "(0/-1)_above_the_valence_band_eV": [2.222, 2.208, 2.197]}}, "run_times": ["HSE06 relaxation and search for lower states of the perfect supercell, in the DFT code (120 atoms): 27 s on one H200.", "HSE06 relaxation and search for lower states, in the DFT code, 3 runs (120 atoms): 27 to 45 s each on one H100.", "HSE06 relaxations and searches for lower states under strain of the perfect supercell, in the DFT code, 2 runs (120 atoms): 42 to 43 s each on one H200.", "HSE06 relaxations and searches for lower states under strain of the perfect supercell, in the DFT code (120 atoms): 67 s on one H100.", "HSE06 relaxations and searches for lower states under strain, in the DFT code, 3 runs (120 atoms): 167 to 219 s each on one H100.", "DD-r²SCAN relaxation and search for lower states of the perfect supercell, in the DFT code (120 atoms): 31 s on one H200.", "DD-r²SCAN relaxation and search for lower states, in the DFT code, 3 runs (120 atoms): 43 to 52 s each on one H100.", "r²SCAN relaxation and search for lower states of the perfect supercell, in the DFT code (120 atoms): 69 s on 8 vCPUs (AMD EPYC).", "r²SCAN relaxation and search for lower states, in the DFT code, 3 runs (120 atoms): 215 to 388 s each on 8 vCPUs (AMD EPYC 9755)."]}